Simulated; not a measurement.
{"material": "I4/mmm TiAl₃(001) on F-43m CdS(100)", "family": "metals on semiconductors and insulators", "design": {"substrate": "CdS F-43m", "film": "TiAl3", "fit": 1}, "method": "One abrupt interface between two stoichiometric slabs in vacuum, at 0 K, with the film strained to the substrate. Indices are on the axes of each space group's standard setting. Each crystal was relaxed beforehand in r²SCAN+rVV10 in VASP. The learned potential PET-MAD ranked its faces and endings, and with D3 chose the arrangement, and but for magnetic metals and some other magnets set the film's thinning and inner displacements and each slab's far face, which DFT holds as they are. r²SCAN+rVV10 in our DFT code (PAW, 480 eV, dipole correction) relaxed up to 6 Å on each side of the interface, and the same atoms of each slab alone, for up to three pairs of endings. The values are those of the pair with the highest work of separation less the cost of its two cuts, which is the potential's less what the bare slabs gain in DFT. Band edges are those of the unstrained bulk crystals in HSE06, plus any spin–orbit shift from r²SCAN in VASP, lined up by the atoms' potentials in each slab's middle, and followed to the interface along any field there.", "check_against_measurements": {"summary": "The barriers were compared with published measurements on 249 pairs, whatever face was measured and with a pair's two barriers related by its measured gap, and were 0.45 eV off for electrons and 0.53 for holes (root mean square), with the largest misses on wide gaps. Their differences between two substrates under one metal beat predicting none, though for electrons only narrowly without the gaps of over 5 eV, but those between two metals on one substrate didn't: they were 0.44 eV off against 0.38, though 70% of those measured at 0.2 eV or more had the right sign. The works were compared with those of 62 pairs, mostly from liquid drops on ceramics or glass and then raised by 28% (the median by which the solid metals' calculated surface energies exceed their liquids' measured surface tensions), and were 0.76 J/m² too high on average, most of all on nitrides, SiC and diamond, and their differences were worse than predicting none (1.04 against 0.54 J/m²). The dipole is unchecked. Where two metals' barriers were calculated to differ by 0.65 eV or more, the measured difference was typically a third of that, so a ranking of metals is the calculation's, and may not hold in real contacts. The 25 electron barriers that were calculated at 0.6 eV or less, with 1.5 eV or more for holes, were 0.5 eV too low on average. About a fifth of the library was added after this comparison: most of its magnets, ordered alloys and semimetals, every crystal of over 24 atoms, and those with Pr, Nd or a noble gas. Eleven electron barriers with those metals, seven of them Cr's, were then 0.77 eV off, or 0.43 without Cr on BN, which was 2.2 eV too low. Three more were stopped unfinished.", "properties": {"electron barrier": {"bar": "missed, with an error in a change of substrate of 0.63 eV, against a bar of 0.40 and 1.31 for predicting no change", "least_change_taken_as_resolved": "0.65 eV"}, "hole barrier": {"bar": "missed, with an error in a change of substrate of 0.80 eV, against a bar of 0.40 and 1.71 for predicting no change", "least_change_taken_as_resolved": "0.8 eV"}}, "failed": {"a barrier's change between two metals on one substrate": "an error of 0.44 eV, against a bar of 0.40 and 0.38 for predicting no change", "work of separation": "an error in a change of 1.04 J/m², against a bar of 0.45 and 0.54 for predicting no change"}}, "known_limit": "Against measurements of liquid metals on crystals with a gap, this method's works of separation did worse than predicting no change. They are those of ideal, clean faces, and can be many times the measured ones, above all on diamond, SiC and nitrides. Our DFT code often warns that a k-mesh, which is shifted off Γ, lacks the crystal's symmetry. For 107 bulk crystals with that warning, the HSE06 gaps were within 0.1 eV of VASP's. Its effect on the slabs is untested.", "warnings": ["Nothing tests how far the two crystals would react in time, or whether this interface could be grown. Other faces, endings or oxygen contents can give very different values."], "caution": "Some of these results are doubtful; see the notes after them.", "substrate": {"formula": "CdS", "space_group": "F-43m", "lattice_lengths_A": [5.862, 5.862, 5.862], "face": "(100)", "cells_in_the_ending": 2, "outer_planes_before_relaxing": "S, Cd₂ at 1.5 Å, S₂ at 2.9 Å", "on_the_relaxed_bare_face": "each element's outermost atom lies at a depth of 0.0 Å for S and 1.7 Å for Cd", "hse06_gap_eV": 2.11, "r2scan_rvv10_gap_without_spin_orbit_coupling_eV": 1.5, "spin_orbit_coupling_included": true, "bare_ionisation_energy_eV": 7.82, "bare_electron_affinity_eV": 5.71}, "film": {"formula": "TiAl3", "space_group": "I4/mmm", "lattice_lengths_A": [3.816, 3.816, 8.548], "face": "(001)", "cells_in_the_ending": 1, "outer_planes_before_relaxing": "TiAl, Al₂ at 2.1 Å", "on_the_relaxed_bare_face": "each element's outermost atom lies at a depth of 0.0 Å for Al and 0.2 Å for Ti", "note": "The lattice lengths are the unstrained crystal's, and the bare levels the strained film's.", "bare_work_function_eV": 4.48}, "fit": "5 cells of TiAl₃(001) on 4 of CdS(100), with [2-10] along [01-1], in 68.7 Å² and 124 atoms; the film is strained by −2.8% and −2.8% in the plane and +1.0% along its normal", "values": {"electron_barrier_eV": 0.7, "hole_barrier_eV": 1.41, "work_of_separation_J_per_m2": 2.25, "shortest_distance_across_A": 2.4, "interface_dipole_eV": -1.93}, "standard_errors": {}, "definitions": {"electron_barrier_eV": "The substrate's conduction edge less the Fermi level.", "hole_barrier_eV": "The Fermi level less the substrate's valence edge.", "work_of_separation_J_per_m2": "The energy to part the interface into two relaxed slabs, with the film still strained.", "shortest_distance_across_A": "The shortest distance between an atom of the substrate and one of the film.", "interface_dipole_eV": "How far joining raises the film's levels against the substrate's, from where a common vacuum level puts them."}, "search": ["the learned potential PET-MAD, with D3's dispersion, relaxed 32 placings of 4 pairs of endings, and has a work of separation of 2.14 J/m² for this one", "CdS(100) is made neutral by a partly filled outer plane, and ends, before relaxing and in 2 cells of its face, in S, Cd₂ at 1.5 Å, S₂ at 2.9 Å", "TiAl₃ ends, before relaxing and in one cell of its face, in TiAl, Al₂ at 2.1 Å"], "other_endings": ["in the same DFT with CdS ending in Cd, S₂ at 1.5 Å, Cd₂ at 2.9 Å, which ranks 0.27 J/m² behind: electron barrier 0.02 eV, hole barrier 2.09 eV, dipole +0.36 eV and work of separation 1.67 J/m², with a bare ionisation energy of 6.21 eV for CdS and Ti–S nearest across (its joined cell's furthest atom, of Cd, moved 2.45 Å; less sure, for charge in r²SCAN's own bands, a rearranged joined cell and a rearranged bare slab)", "in the same DFT with TiAl₃ ending in Al₂, TiAl at 2.1 Å, which ranks 0.64 J/m² behind: electron barrier 0.36 eV, hole barrier 1.75 eV, dipole −1.90 eV and work of separation 1.64 J/m², with a bare work function of 4.16 eV for TiAl₃ and Al–S nearest across (its joined cell's furthest atom, of S, moved 1.35 Å; less sure, for a rearranged joined cell and the start of a reaction or of mixing)"], "bonding": "shortest distance across 2.40 Å (Ti–S, the film's atom first); contacts within 1.17 times their covalent radii and 0.7 Å of both atoms' shortest: Ti–S 5.8 per nm² at 2.40–2.49 Å, Al–S 5.8 per nm² at 2.42–2.57 Å, Al–Cd 5.8 per nm² at 2.84–3.00 Å, Ti–Cd 7.3 per nm² at 2.93–3.14 Å", "structure": {"cell_A": [[0.0, 8.29, 0.0], [-8.29, 0.0, 0.0], [0.0, 0.0, 50.4]], "symbols": "S Cd Cd S S Cd Cd S S Cd Cd S S Cd Cd S S Cd Cd S S Cd Cd S S Cd Cd S S Cd Cd S S Cd Cd S S Cd Cd S S Cd Cd S S Cd Cd S S Cd Cd S S Cd Cd S S Cd Cd S S Cd Cd S Al Al Ti Al Al Al Ti Al Al Al Ti Al Al Al Ti Al Al Al Ti Al Al Al Ti Al Al Al Ti Al Al Al Ti Al Al Al Ti Al Al Al Ti Al Al Al Ti Al Al Al Ti Al Al Al Ti Al Al Al Ti Al Al Al Ti Al", "substrate_atoms": 64, "positions_from_the_learned_potential_A": [[-6.32, 4.14, 7.48], [-6.19, 2.54, 9.24], [-2.04, 1.6, 9.23], [-8.28, 2.07, 10.64], [-8.27, 6.22, 10.64], [-8.27, 8.29, 12.11], [-0.02, 4.15, 12.11], [-6.22, 4.15, 13.57], [-2.07, 4.15, 13.57], [-2.07, 6.22, 15.03], [-2.07, 2.07, 15.03], [-0.0, 2.07, 16.5], [-0.0, 6.22, 16.5], [-4.15, 4.15, 17.96], [0.0, 4.15, 17.96], [-6.22, 4.15, 19.43], [-2.07, 4.15, 19.43], [-6.22, 2.07, 20.89], [-2.07, 2.07, 20.89], [-0.0, 2.07, 22.36], [-0.0, 6.22, 22.36], [-4.15, 4.15, 23.83], [0.0, 4.15, 23.83], [-6.22, 4.15, 25.29], [-2.07, 4.15, 25.29], [-2.04, 6.18, 26.79], [-2.09, 2.1, 26.73], [-0.02, 2.01, 28.17], [-8.25, 6.15, 28.28], [-0.64, 8.24, 29.67], [-7.83, 3.97, 29.69], [-2.09, 4.64, 30.62], [-2.17, 8.28, 7.48], [-2.05, 6.68, 9.24], [-6.19, 5.75, 9.23], [-4.14, 6.21, 10.64], [-4.13, 2.08, 10.64], [-4.13, 4.14, 12.11], [-4.17, 0.0, 12.11], [-2.07, 0.0, 13.57], [-6.22, 0.0, 13.57], [-6.22, 2.07, 15.03], [-6.22, 6.22, 15.03], [-4.15, 6.22, 16.5], [-4.15, 2.07, 16.5], [0.0, 0.0, 17.96], [-4.15, 0.0, 17.96], [-2.07, 0.0, 19.43], [-6.22, 0.0, 19.43], [-2.07, 6.22, 20.89], [-6.22, 6.22, 20.89], [-4.15, 6.22, 22.36], [-4.15, 2.07, 22.36], [0.0, 0.0, 23.83], [-4.15, 0.0, 23.83], [-2.07, 0.0, 25.29], [-6.22, 0.0, 25.29], [-6.22, 2.04, 26.74], [-6.24, 6.25, 26.74], [-4.17, 6.26, 28.2], [-4.15, 2.07, 28.19], [-4.67, 4.15, 29.56], [-3.54, 8.29, 29.71], [-6.21, 0.51, 30.62], [-7.78, 3.89, 42.92], [-0.32, 1.4, 42.92], [-6.95, 2.23, 40.83], [-1.15, 3.06, 40.78], [-0.32, 1.4, 38.66], [-7.78, 3.88, 38.66], [-1.14, 3.05, 36.52], [-6.95, 2.23, 36.51], [-7.77, 3.88, 34.35], [-0.31, 1.37, 34.39], [-3.6, 3.91, 32.29], [-1.14, 2.96, 32.25], [-4.47, 5.55, 42.92], [-5.3, 3.06, 42.92], [-3.63, 3.88, 40.83], [-6.12, 4.71, 40.78], [-5.29, 3.05, 38.66], [-4.47, 5.54, 38.66], [-6.12, 4.71, 36.51], [-3.64, 3.89, 36.52], [-4.47, 5.56, 34.38], [-5.29, 3.08, 34.37], [-0.36, 5.49, 32.18], [-6.09, 4.76, 32.06], [-6.13, 0.57, 42.92], [-6.95, 6.37, 42.92], [-5.29, 7.2, 40.83], [-7.78, 8.03, 40.78], [-6.95, 6.37, 38.66], [-6.12, 0.57, 38.66], [-7.78, 8.03, 36.52], [-5.3, 7.2, 36.52], [-6.12, 0.58, 34.38], [-6.96, 6.37, 34.35], [-2.0, 0.52, 32.25], [-7.82, 8.01, 32.3], [-2.81, 2.23, 42.92], [-3.64, 8.03, 42.92], [-1.98, 0.57, 40.83], [-4.47, 1.4, 40.78], [-3.64, 8.03, 38.66], [-2.81, 2.22, 38.66], [-4.47, 1.4, 36.53], [-1.98, 0.57, 36.54], [-2.79, 2.23, 34.41], [-3.63, 8.05, 34.4], [-6.92, 2.25, 32.16], [-4.41, 1.45, 32.26], [-1.15, 7.2, 42.92], [-1.98, 4.72, 42.92], [-0.32, 5.54, 40.83], [-2.81, 6.37, 40.78], [-1.98, 4.71, 38.66], [-1.15, 7.2, 38.66], [-2.81, 6.37, 36.52], [-0.32, 5.54, 36.51], [-1.17, 7.19, 34.4], [-1.98, 4.7, 34.38], [-5.27, 7.27, 32.22], [-2.83, 6.4, 32.25]], "relaxed_positions_A": [[-6.32, 4.14, 7.48], [-6.19, 2.54, 9.24], [-2.04, 1.6, 9.23], [-8.28, 2.07, 10.64], [-8.27, 6.22, 10.64], [-8.27, 8.29, 12.11], [-0.02, 4.15, 12.11], [-6.22, 4.15, 13.57], [-2.07, 4.15, 13.57], [-2.07, 6.22, 15.03], [-2.07, 2.07, 15.03], [0.0, 2.07, 16.5], [0.0, 6.22, 16.5], [-4.15, 4.15, 17.96], [0.0, 4.15, 17.96], [-6.22, 4.15, 19.43], [-2.07, 4.15, 19.43], [-6.22, 2.07, 20.89], [-2.07, 2.07, 20.89], [0.0, 2.07, 22.36], [0.0, 6.22, 22.36], [-4.15, 4.15, 23.83], [0.0, 4.15, 23.83], [-6.22, 4.15, 25.29], [-2.07, 4.15, 25.29], [-2.05, 6.18, 26.79], [-2.09, 2.1, 26.73], [-0.01, 2.02, 28.17], [-8.25, 6.15, 28.28], [-0.61, 8.24, 29.69], [-7.83, 3.98, 29.71], [-2.1, 4.68, 30.62], [-2.17, 8.28, 7.48], [-2.05, 6.68, 9.24], [-6.19, 5.75, 9.23], [-4.14, 6.21, 10.64], [-4.13, 2.08, 10.64], [-4.13, 4.14, 12.11], [-4.17, 0.0, 12.11], [-2.07, 0.0, 13.57], [-6.22, 0.0, 13.57], [-6.22, 2.07, 15.03], [-6.22, 6.22, 15.03], [-4.15, 6.22, 16.5], [-4.15, 2.07, 16.5], [0.0, 0.0, 17.96], [-4.15, 0.0, 17.96], [-2.07, 0.0, 19.43], [-6.22, 0.0, 19.43], [-2.07, 6.22, 20.89], [-6.22, 6.22, 20.89], [-4.15, 6.22, 22.36], [-4.15, 2.07, 22.36], [0.0, 0.0, 23.83], [-4.15, 0.0, 23.83], [-2.07, 0.0, 25.29], [-6.22, 0.0, 25.29], [-6.2, 2.04, 26.75], [-6.24, 6.25, 26.75], [-4.17, 6.28, 28.22], [-4.13, 2.05, 28.22], [-4.68, 4.15, 29.57], [-3.52, 8.29, 29.76], [-6.22, 0.49, 30.6], [-7.79, 3.88, 42.94], [-0.33, 1.4, 42.93], [-6.96, 2.22, 40.84], [-1.16, 3.05, 40.8], [-0.33, 1.39, 38.68], [-7.79, 3.88, 38.67], [-1.15, 3.05, 36.53], [-6.96, 2.23, 36.51], [-7.79, 3.87, 34.34], [-0.33, 1.38, 34.38], [-3.62, 3.86, 32.29], [-1.16, 2.99, 32.18], [-4.47, 5.54, 42.94], [-5.3, 3.05, 42.93], [-3.64, 3.88, 40.84], [-6.13, 4.71, 40.8], [-5.3, 3.05, 38.68], [-4.47, 5.54, 38.67], [-6.13, 4.71, 36.52], [-3.64, 3.88, 36.51], [-4.48, 5.55, 34.36], [-5.3, 3.06, 34.36], [-0.35, 5.52, 32.17], [-6.11, 4.71, 32.04], [-6.13, 0.57, 42.94], [-6.96, 6.37, 42.93], [-5.3, 7.2, 40.84], [-7.79, 8.03, 40.8], [-6.96, 6.37, 38.68], [-6.13, 0.56, 38.67], [-7.79, 8.03, 36.53], [-5.3, 7.19, 36.51], [-6.12, 0.57, 34.37], [-6.96, 6.35, 34.36], [-2.0, 0.53, 32.25], [-7.81, 8.02, 32.3], [-2.82, 2.23, 42.94], [-3.65, 8.03, 42.93], [-1.98, 0.56, 40.84], [-4.47, 1.39, 40.8], [-3.64, 8.02, 38.68], [-2.81, 2.22, 38.67], [-4.48, 1.39, 36.53], [-1.99, 0.56, 36.54], [-2.81, 2.21, 34.4], [-3.64, 8.04, 34.39], [-6.95, 2.22, 32.16], [-4.42, 1.43, 32.18], [-1.16, 7.2, 42.94], [-1.99, 4.71, 42.93], [-0.33, 5.54, 40.84], [-2.81, 6.37, 40.8], [-1.98, 4.71, 38.68], [-1.16, 7.2, 38.67], [-2.82, 6.37, 36.54], [-0.33, 5.54, 36.51], [-1.17, 7.18, 34.39], [-1.98, 4.7, 34.37], [-5.3, 7.23, 32.19], [-2.84, 6.37, 32.19]], "largest_force_eV_per_A": 0.019}, "notes_on_the_results": {"warnings": ["CdS's bare levels, and so the dipole, are those of its partly filled plane, and may be far from a real surface's. So may the line-up, where the crystals hardly bond."]}, "run_times": ["structure search with the learned potential PET-MAD and D3 (124 atoms): 311 s on 16 vCPUs (AMD EPYC).", "r²SCAN+rVV10 potentials and edges of a bulk crystal in our DFT code (2 atoms): 13 s on 16 vCPUs (Intel Xeon).", "HSE06 band edges of a bulk crystal in our DFT code (2 atoms): 7 s on 16 vCPUs (Intel Xeon).", "r²SCAN+rVV10 relaxation of a slab in our DFT code, 7 runs (60 to 124 atoms): 21 to 456 s each on 16 vCPUs (AMD EPYC, Intel Xeon).", "r²SCAN+rVV10 single point of a slab in our DFT code, 7 runs (60 to 124 atoms): 13 to 228 s each on 16 vCPUs (AMD EPYC, Intel Xeon)."]}